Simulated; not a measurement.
{"material": "Pnma Ca₂Si(001) on P4/nmm LaSF(001)", "family": "junctions of semiconductors and insulators", "design": {"substrate": "LaSF", "film": "Ca2Si", "fit": 1}, "method": "One abrupt interface between two stoichiometric slabs in vacuum, at 0 K, with the film strained to the substrate. Indices are on the axes of each space group's standard setting. Each crystal was relaxed beforehand in r²SCAN+rVV10 in VASP. The learned potential PET-MAD ranked its faces and endings, and with D3 chose the arrangement, and but for magnetic metals and some other magnets set the film's thinning and inner displacements and each slab's far face, which DFT holds as they are. r²SCAN+rVV10 in our DFT code (PAW, 480 eV, dipole correction) relaxed up to 6 Å on each side of the interface, and the same atoms of each slab alone, for up to three pairs of endings. The values are those of the pair with the highest work of separation less the cost of its two cuts, which is the potential's less what the bare slabs gain in DFT. Band edges are those of the unstrained bulk crystals in HSE06, plus any spin–orbit shift from r²SCAN in VASP, lined up by the atoms' potentials in each slab's middle, and followed to the interface along any field there.", "check_against_measurements": {"summary": "The valence offsets were compared with published measurements on 103 pairs, whatever face was measured, and the conduction offsets on 40, many of them derived from measured gaps. They were 0.91 and 0.93 eV off (root mean square). Half of the valence offsets were within 0.38 eV, but 19 missed by over 1 eV, and the worst by 3.9 eV. Sorted afterwards, those with a face that is said to be made neutral by a partly filled plane, or with a warning of a field, did no better than predicting no change, and those with a gap of over 6 eV were about 1.2 eV off. The work and the dipole are unchecked. About a fifth of the library was added after this comparison: most of its magnets, ordered alloys and semimetals, every crystal of over 24 atoms, and those with Pr, Nd or a noble gas.", "properties": {"valence offset": {"bar": "missed, with a mean error in a change of 0.92 eV, against a bar of 0.35 and 1.76 for predicting no change", "least_change_taken_as_resolved": "0.95 eV"}, "conduction offset": {"bar": "missed, with a mean error in a change of 0.70 eV, against a bar of 0.35 and 1.42 for predicting no change", "least_change_taken_as_resolved": "0.95 eV"}}}, "warnings": ["Nothing tests how far the two crystals would react in time, or whether this interface could be grown. Other faces, endings or oxygen contents can give very different values."], "caution": "Some of these results are doubtful; see the notes after them.", "substrate": {"formula": "LaSF", "space_group": "P4/nmm", "lattice_lengths_A": [4.039, 4.039, 6.932], "face": "(001)", "cells_in_the_ending": 1, "outer_planes_before_relaxing": "S, La at 0.8 Å, F₂ at 2.4 Å", "on_the_relaxed_bare_face": "each element's outermost atom lies at a depth of 0.0 Å for S, 0.9 Å for La and 2.5 Å for F", "hse06_gap_eV": 2.35, "r2scan_rvv10_gap_without_spin_orbit_coupling_eV": 1.82, "spin_orbit_coupling_included": true, "bare_ionisation_energy_eV": 7.01, "bare_electron_affinity_eV": 4.66}, "film": {"formula": "Ca2Si", "space_group": "Pnma", "lattice_lengths_A": [7.59, 4.809, 8.998], "face": "(001)", "cells_in_the_ending": 1, "outer_planes_before_relaxing": "Ca, CaSi at 0.8 Å, CaSi at 2.4 Å", "on_the_relaxed_bare_face": "each element's outermost atom lies at a depth of 0.0 Å for Ca and 0.6 Å for Si", "note": "The lattice lengths are the unstrained crystal's, and the bare levels the strained film's.", "hse06_gap_eV": 0.68, "r2scan_rvv10_gap_without_spin_orbit_coupling_eV": 0.5, "spin_orbit_coupling_included": false, "bare_ionisation_energy_eV": 2.87, "bare_electron_affinity_eV": 2.19}, "fit": "3 cells of Ca₂Si(001) on 7 of LaSF(001), with [1-10] along [120], in 114.2 Å² and 216 atoms; the film is strained by +4.9% and −0.6% in the plane and −1.2% along its normal", "values": {"valence_offset_eV": 2.63, "conduction_offset_eV": 0.96, "work_of_separation_J_per_m2": 0.86, "shortest_distance_across_A": 2.7, "interface_dipole_eV": -1.51, "alignment": "a broken gap (type III), with the lower conduction edge in LaSF and the higher valence edge in Ca₂Si"}, "standard_errors": {"valence_offset_eV": 0.2, "conduction_offset_eV": 0.2, "interface_dipole_eV": 0.2}, "definitions": {"valence_offset_eV": "The film's valence edge less the substrate's.", "conduction_offset_eV": "The film's conduction edge less the substrate's.", "work_of_separation_J_per_m2": "The energy to part the interface into two relaxed slabs, with the film still strained.", "shortest_distance_across_A": "The shortest distance between an atom of the substrate and one of the film.", "interface_dipole_eV": "How far joining raises the film's levels against the substrate's, from where a common vacuum level puts them.", "standard_errors": "Rough allowances for tied endings, a field in a slab, charge in r²SCAN's bands or a semimetal's gap on the k-mesh. They aren't statistical, and leave out the method's own error."}, "search": ["the learned potential PET-MAD, with D3's dispersion, relaxed 32 placings, and has a work of separation of 1.03 J/m² for this one", "LaSF ends, before relaxing and in one cell of its face, in S, La at 0.8 Å, F₂ at 2.4 Å", "Ca₂Si ends, before relaxing and in one cell of its face, in Ca, CaSi at 0.8 Å, CaSi at 2.4 Å"], "other_endings": [], "bonding": "shortest distance across 2.70 Å (Ca–S, the film's atom first); contacts within 1.17 times their covalent radii and 0.7 Å of both atoms' shortest: Ca–S 7.0 per nm² at 2.70–3.23 Å, Si–La 0.9 per nm² at 3.62 Å", "structure": {"cell_A": [[4.039, 8.077, 0.0], [-12.116, 4.039, 0.0], [0.0, 0.0, 56.0]], "symbols": "S La F F La S S La F F La S S La F F La S S La F F La S S La F F La S S La F F La S S La F F La S S La F F La S S La F F La S S La F F La S S La F F La S S La F F La S S La F F La S S La F F La S S La F F La S S La F F La S S La F F La S S La F F La S S La F F La S S La F F La S S La F F La S Ca Si Ca Ca Si Ca Ca Si Ca Ca Si Ca Ca Si Ca Ca Si Ca Ca Si Ca Ca Si Ca Ca Si Ca Ca Si Ca Ca Si Ca Ca Si Ca Ca Si Ca Ca Si Ca Ca Si Ca Ca Si Ca Ca Si Ca Ca Si Ca Ca Si Ca Ca Si Ca Ca Si Ca Ca Si Ca Ca Si Ca Ca Si Ca Ca Si Ca Ca Si Ca Ca Si Ca Ca Si Ca Ca Si Ca Ca Si Ca", "substrate_atoms": 126, "positions_from_the_learned_potential_A": [[-6.06, 4.04, 7.14], [-8.07, 6.05, 8.04], [-8.07, 4.03, 9.65], [-6.06, 6.05, 9.65], [-6.06, 4.04, 11.26], [-8.08, 6.06, 12.08], [-6.06, 4.04, 14.19], [-8.08, 6.06, 15.01], [-8.08, 4.04, 16.6], [-6.06, 6.06, 16.6], [-6.06, 4.04, 18.19], [-8.08, 6.06, 19.01], [-6.06, 4.04, 21.12], [-8.07, 6.07, 21.86], [-8.11, 4.06, 23.57], [-6.12, 6.09, 23.57], [-6.03, 4.03, 24.87], [-8.14, 6.01, 26.31], [-6.06, 8.08, 7.14], [-8.07, 10.09, 8.04], [-8.07, 8.07, 9.65], [-6.06, 10.09, 9.65], [-6.06, 8.08, 11.26], [-8.08, 10.1, 12.08], [-6.06, 8.08, 14.19], [-8.08, 10.1, 15.01], [-8.08, 8.08, 16.6], [-6.06, 10.1, 16.6], [-6.06, 8.08, 18.19], [-8.08, 10.1, 19.01], [-6.06, 8.08, 21.12], [-8.06, 10.09, 21.9], [-8.05, 8.01, 23.58], [-6.01, 10.1, 23.62], [-6.02, 8.11, 25.31], [-8.13, 10.06, 25.89], [-2.02, 4.04, 7.14], [-4.03, 6.05, 8.04], [-4.03, 4.03, 9.65], [-2.02, 6.05, 9.65], [-2.02, 4.04, 11.26], [-4.04, 6.06, 12.08], [-2.02, 4.04, 14.19], [-4.04, 6.06, 15.01], [-4.04, 4.04, 16.6], [-2.02, 6.06, 16.6], [-2.02, 4.04, 18.19], [-4.04, 6.06, 19.01], [-2.02, 4.04, 21.12], [-4.03, 6.06, 21.9], [-3.97, 4.0, 23.57], [-2.0, 6.03, 23.65], [-2.02, 4.05, 25.37], [-4.18, 6.01, 26.03], [-2.02, 8.08, 7.14], [-4.03, 10.09, 8.04], [-4.03, 8.07, 9.65], [-2.02, 10.09, 9.65], [-2.02, 8.08, 11.26], [-4.04, 10.1, 12.08], [-2.02, 8.08, 14.19], [-4.04, 10.1, 15.01], [-4.04, 8.08, 16.6], [-2.02, 10.1, 16.6], [-2.02, 8.08, 18.19], [-4.04, 10.1, 19.01], [-2.02, 8.08, 21.12], [-4.06, 10.08, 21.87], [-4.05, 8.09, 23.6], [-2.01, 10.06, 23.51], [-2.03, 8.05, 25.02], [-3.9, 10.19, 26.09], [-10.09, 4.04, 7.14], [0.0, 2.01, 8.04], [-8.07, 12.11, 9.65], [-10.09, 6.05, 9.65], [-10.09, 4.04, 11.26], [0.0, 2.02, 12.08], [-10.1, 4.04, 14.19], [0.0, 2.02, 15.01], [0.0, 0.0, 16.6], [-10.1, 6.06, 16.6], [-10.1, 4.04, 18.19], [0.0, 2.02, 19.01], [-10.1, 4.04, 21.12], [-0.02, 2.03, 21.89], [-12.1, 4.07, 23.58], [-10.05, 6.03, 23.55], [-10.1, 4.05, 25.1], [0.16, 2.13, 26.1], [-10.09, 8.08, 7.14], [0.0, 6.05, 8.04], [0.01, 4.03, 9.65], [2.02, 6.05, 9.65], [-10.09, 8.08, 11.26], [-0.0, 6.06, 12.08], [2.02, 4.04, 14.19], [-0.0, 6.06, 15.01], [0.0, 4.04, 16.6], [2.02, 6.06, 16.6], [2.02, 4.04, 18.19], [-0.0, 6.06, 19.01], [2.02, 4.04, 21.12], [-0.02, 6.05, 21.88], [-0.04, 4.09, 23.59], [1.97, 6.1, 23.54], [2.0, 4.04, 24.93], [0.07, 6.12, 26.22], [2.02, 8.08, 7.14], [-4.03, 2.01, 8.04], [0.01, 8.07, 9.65], [-2.02, 2.02, 9.65], [2.02, 8.08, 11.26], [-4.04, 2.02, 12.08], [2.02, 8.08, 14.19], [-4.04, 2.02, 15.01], [0.0, 8.08, 16.6], [-2.02, 2.02, 16.6], [2.02, 8.08, 18.19], [-4.04, 2.02, 19.01], [2.02, 8.08, 21.12], [-4.0, 2.01, 21.88], [0.01, 8.05, 23.59], [-1.99, 2.04, 23.66], [2.07, 8.1, 25.11], [-4.1, 1.94, 26.03], [-5.07, 3.15, 48.86], [-1.1, 8.34, 48.26], [-0.96, 2.77, 48.31], [-3.23, 9.9, 46.82], [-3.12, 4.3, 46.71], [-3.57, 1.2, 45.95], [-0.19, 3.23, 44.65], [-6.43, 2.31, 44.01], [-3.79, 3.91, 43.77], [-0.43, 8.74, 42.42], [-1.83, 2.26, 42.19], [-3.99, 9.43, 41.53], [-4.66, 3.37, 40.22], [-1.15, 8.32, 39.56], [-1.1, 2.68, 39.33], [-3.11, 9.97, 37.98], [-3.06, 4.32, 37.74], [0.45, 9.27, 37.08], [-0.23, 3.21, 35.77], [-6.43, 2.31, 35.12], [-3.79, 3.91, 34.88], [-0.43, 8.74, 33.53], [-1.83, 2.26, 33.29], [-3.98, 9.41, 32.56], [-4.73, 3.39, 31.3], [-1.2, 8.34, 30.67], [-0.99, 2.72, 30.48], [-3.36, 9.92, 28.84], [-3.04, 4.28, 29.08], [-3.35, 1.39, 28.6], [-7.76, 7.19, 48.86], [-7.83, 4.31, 48.26], [-3.65, 6.8, 48.31], [-9.96, 5.86, 46.82], [-5.81, 8.34, 46.71], [-6.26, 5.24, 45.95], [-2.88, 7.27, 44.65], [-9.12, 6.34, 44.01], [-6.48, 7.95, 43.77], [-7.16, 4.7, 42.42], [-4.52, 6.3, 42.19], [-10.72, 5.39, 41.53], [-7.36, 7.41, 40.22], [-7.88, 4.28, 39.56], [-3.8, 6.72, 39.33], [-9.84, 5.93, 37.98], [-5.75, 8.36, 37.74], [-6.28, 5.23, 37.08], [-2.92, 7.25, 35.77], [-9.12, 6.34, 35.12], [-6.48, 7.95, 34.88], [-7.16, 4.7, 33.53], [-4.52, 6.3, 33.29], [-10.71, 5.39, 32.56], [-7.43, 7.36, 31.31], [-7.88, 4.3, 30.63], [-3.73, 6.77, 30.42], [-10.04, 5.87, 28.71], [-5.88, 8.34, 29.03], [-6.03, 5.53, 28.34], [1.66, 7.19, 48.86], [1.59, 4.31, 48.26], [-6.34, 10.84, 48.31], [-0.53, 5.86, 46.82], [-0.43, 0.26, 46.71], [-8.96, 9.28, 45.95], [-9.61, 3.23, 44.65], [0.3, 6.34, 44.01], [2.94, 7.95, 43.77], [2.26, 4.7, 42.42], [-7.21, 10.34, 42.19], [-1.3, 5.39, 41.53], [2.07, 7.41, 40.22], [1.54, 4.28, 39.56], [-6.49, 10.76, 39.33], [-0.42, 5.93, 37.98], [-0.37, 0.28, 37.74], [-8.98, 9.27, 37.08], [-5.61, 11.29, 35.77], [0.3, 6.34, 35.12], [2.94, 7.95, 34.88], [2.26, 4.7, 33.53], [-7.21, 10.34, 33.29], [-1.35, 5.38, 32.58], [2.04, 7.36, 31.39], [1.58, 4.23, 30.65], [-6.42, 10.83, 30.47], [-0.49, 5.84, 28.95], [-0.5, 0.19, 29.09], [-8.65, 9.46, 28.49]], "relaxed_positions_A": [[-6.06, 4.04, 7.14], [-8.07, 6.05, 8.04], [-8.07, 4.03, 9.65], [-6.06, 6.05, 9.65], [-6.06, 4.04, 11.26], [-8.08, 6.06, 12.08], [-6.06, 4.04, 14.19], [-8.08, 6.06, 15.01], [-8.08, 4.04, 16.6], [-6.06, 6.06, 16.6], [-6.06, 4.04, 18.19], [-8.08, 6.06, 19.01], [-6.06, 4.04, 21.12], [-8.07, 6.07, 21.87], [-8.11, 4.05, 23.55], [-6.13, 6.08, 23.55], [-6.03, 4.03, 24.87], [-8.14, 5.99, 26.25], [-6.06, 8.08, 7.14], [-8.07, 10.09, 8.04], [-8.07, 8.07, 9.65], [-6.06, 10.09, 9.65], [-6.06, 8.08, 11.26], [-8.08, 10.1, 12.08], [-6.06, 8.08, 14.19], [-8.08, 10.1, 15.01], [-8.08, 8.08, 16.6], [-6.06, 10.1, 16.6], [-6.06, 8.08, 18.19], [-8.08, 10.1, 19.01], [-6.06, 8.08, 21.12], [-8.06, 10.09, 21.91], [-8.06, 8.01, 23.55], [-6.02, 10.09, 23.6], [-6.03, 8.1, 25.32], [-8.14, 10.04, 25.85], [-2.02, 4.04, 7.14], [-4.03, 6.05, 8.04], [-4.03, 4.03, 9.65], [-2.02, 6.05, 9.65], [-2.02, 4.04, 11.26], [-4.04, 6.06, 12.08], [-2.02, 4.04, 14.19], [-4.04, 6.06, 15.01], [-4.04, 4.04, 16.6], [-2.02, 6.06, 16.6], [-2.02, 4.04, 18.19], [-4.04, 6.06, 19.01], [-2.02, 4.04, 21.12], [-4.04, 6.06, 21.92], [-3.98, 4.0, 23.54], [-2.02, 6.02, 23.62], [-2.04, 4.04, 25.37], [-4.18, 6.0, 25.99], [-2.02, 8.08, 7.14], [-4.03, 10.09, 8.04], [-4.03, 8.07, 9.65], [-2.02, 10.09, 9.65], [-2.02, 8.08, 11.26], [-4.04, 10.1, 12.08], [-2.02, 8.08, 14.19], [-4.04, 10.1, 15.01], [-4.04, 8.08, 16.6], [-2.02, 10.1, 16.6], [-2.02, 8.08, 18.19], [-4.04, 10.1, 19.01], [-2.02, 8.08, 21.12], [-4.06, 10.08, 21.88], [-4.05, 8.09, 23.58], [-2.0, 10.05, 23.49], [-2.02, 8.04, 25.01], [-3.88, 10.16, 26.04], [-10.09, 4.04, 7.14], [0.0, 2.01, 8.04], [-8.07, 12.11, 9.65], [-10.09, 6.05, 9.65], [-10.09, 4.04, 11.26], [0.0, 2.02, 12.08], [-10.1, 4.04, 14.19], [0.0, 2.02, 15.01], [0.0, 0.0, 16.6], [-10.1, 6.06, 16.6], [-10.1, 4.04, 18.19], [0.0, 2.02, 19.01], [-10.1, 4.04, 21.12], [-0.02, 2.03, 21.9], [-12.1, 4.06, 23.56], [-10.05, 6.01, 23.53], [-10.1, 4.02, 25.09], [0.18, 2.1, 26.07], [-10.09, 8.08, 7.14], [0.0, 6.05, 8.04], [0.01, 4.03, 9.65], [2.02, 6.05, 9.65], [-10.09, 8.08, 11.26], [0.0, 6.06, 12.08], [2.02, 4.04, 14.19], [0.0, 6.06, 15.01], [0.0, 4.04, 16.6], [2.02, 6.06, 16.6], [2.02, 4.04, 18.19], [0.0, 6.06, 19.01], [2.02, 4.04, 21.12], [-0.02, 6.05, 21.89], [-0.04, 4.08, 23.56], [1.97, 6.09, 23.52], [1.99, 4.02, 24.91], [0.04, 6.1, 26.14], [2.02, 8.08, 7.14], [-4.03, 2.01, 8.04], [0.01, 8.07, 9.65], [-2.02, 2.02, 9.65], [2.02, 8.08, 11.26], [-4.04, 2.02, 12.08], [2.02, 8.08, 14.19], [-4.04, 2.02, 15.01], [0.0, 8.08, 16.6], [-2.02, 2.02, 16.6], [2.02, 8.08, 18.19], [-4.04, 2.02, 19.01], [2.02, 8.08, 21.12], [-4.0, 2.01, 21.89], [0.01, 8.04, 23.55], [-1.98, 2.02, 23.63], [2.07, 8.09, 25.12], [-4.1, 1.93, 25.97], [-5.08, 3.21, 48.79], [-1.11, 8.4, 48.2], [-0.96, 2.82, 48.24], [-3.23, 9.96, 46.75], [-3.12, 4.36, 46.64], [-3.58, 1.26, 45.88], [-0.19, 3.29, 44.58], [-6.44, 2.36, 43.94], [-3.79, 3.97, 43.7], [-0.44, 8.8, 42.36], [-1.83, 2.32, 42.12], [-4.0, 9.49, 41.46], [-4.67, 3.43, 40.15], [-1.16, 8.38, 39.49], [-1.11, 2.74, 39.26], [-3.12, 10.03, 37.91], [-3.07, 4.38, 37.67], [0.44, 9.33, 37.02], [-0.24, 3.27, 35.7], [-6.44, 2.36, 35.05], [-3.79, 3.97, 34.81], [-0.44, 8.8, 33.47], [-1.83, 2.32, 33.23], [-3.99, 9.47, 32.54], [-4.75, 3.45, 31.25], [-1.22, 8.4, 30.6], [-1.0, 2.78, 30.41], [-3.37, 9.98, 28.8], [-3.05, 4.34, 28.97], [-3.39, 1.45, 28.56], [-7.77, 7.24, 48.79], [-7.84, 4.36, 48.2], [-3.65, 6.86, 48.24], [-9.96, 5.92, 46.75], [-5.82, 8.4, 46.64], [-6.27, 5.3, 45.88], [-2.89, 7.33, 44.58], [-9.13, 6.4, 43.94], [-6.48, 8.0, 43.7], [-7.17, 4.76, 42.36], [-4.52, 6.36, 42.12], [-10.73, 5.45, 41.46], [-7.36, 7.47, 40.15], [-7.89, 4.34, 39.49], [-3.8, 6.78, 39.26], [-9.85, 5.99, 37.91], [-5.76, 8.42, 37.67], [-6.29, 5.29, 37.02], [-2.93, 7.31, 35.7], [-9.13, 6.4, 35.05], [-6.48, 8.0, 34.81], [-7.17, 4.76, 33.47], [-4.52, 6.36, 33.23], [-10.71, 5.44, 32.55], [-7.43, 7.42, 31.27], [-7.89, 4.35, 30.56], [-3.74, 6.83, 30.37], [-10.05, 5.9, 28.67], [-5.9, 8.38, 28.92], [-6.03, 5.56, 28.3], [1.66, 7.24, 48.79], [1.59, 4.36, 48.2], [-6.35, 10.9, 48.24], [-0.54, 5.92, 46.75], [-0.43, 0.32, 46.64], [-8.96, 9.34, 45.88], [-9.62, 3.29, 44.58], [0.3, 6.4, 43.94], [2.94, 8.0, 43.7], [2.25, 4.76, 42.36], [-7.22, 10.4, 42.12], [-1.31, 5.45, 41.46], [2.06, 7.47, 40.15], [1.54, 4.34, 39.49], [-6.49, 10.82, 39.26], [-0.43, 5.99, 37.91], [-0.37, 0.34, 37.67], [-8.98, 9.33, 37.02], [-5.62, 11.35, 35.7], [0.3, 6.4, 35.05], [2.94, 8.0, 34.81], [2.25, 4.76, 33.47], [-7.22, 10.4, 33.23], [-1.38, 5.44, 32.55], [2.01, 7.42, 31.35], [1.59, 4.27, 30.56], [-6.43, 10.88, 30.4], [-0.48, 5.91, 28.89], [-0.56, 0.23, 28.99], [-8.65, 9.49, 28.45]], "largest_force_eV_per_A": 0.035}, "notes_on_the_results": {"warnings": ["The slab of LaSF carries a field, by which its levels are put 0.15 eV lower at the interface than in its middle. The values are less sure for that.", "In r²SCAN's narrower gaps the two crystals' bands overlap, so charge that passes between them may make the offsets too small."]}, "run_times": ["structure search with the learned potential PET-MAD and D3 (216 atoms): 215 s on 16 vCPUs (Intel Xeon).", "r²SCAN+rVV10 potentials and edges of a bulk crystal in our DFT code, 2 runs (6 to 12 atoms): 7 to 9 s each on 16 vCPUs (AMD EPYC, Intel Xeon).", "HSE06 band edges of a bulk crystal in our DFT code, 2 runs (6 to 12 atoms): 19 s each on 16 vCPUs (Intel Xeon).", "r²SCAN+rVV10 relaxation of a slab in our DFT code, 3 runs (90 to 216 atoms): 124 to 2,392 s each on 16 vCPUs (Intel Xeon).", "r²SCAN+rVV10 single point of a slab in our DFT code (216 atoms): 294 s on 60 vCPUs (Intel Xeon).", "r²SCAN+rVV10 single point of a slab in our DFT code, 2 runs (90 to 126 atoms): 34 to 43 s each on 16 vCPUs (AMD EPYC)."]}